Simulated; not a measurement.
{"formula": "GeO", "space_group": "Pca2_1", "property": "dielectric response", "method": {"name": "r²SCAN perturbation theory for the field, and r²SCAN+rVV10 finite displacements for the vibrations, at 0 K", "program": "dft", "known_error": "In our tests against measurements, in r²SCAN, electronic permittivities of main-group and closed-shell compounds were typically 4% too high (65 crystals), and static ones under 20 were 4% off (85, mostly measured at room temperature)."}, "notes": ["The indices and the reflectance, at normal incidence, hold well below the gap and above the vibrations, and the polarisability is by Clausius and Mossotti's relation. A single permittivity is a mean over directions, and the single index and the reflectance follow from the mean electronic permittivity. The principal indices are listed lowest first, and the birefringence is their spread.", "Tensors have x along a and y in the plane of a and b, and a Born tensor is that of the atom at its site's listed position, with a row for each direction of the field.", "The listed frequencies are harmonic, at Γ and transverse, with each degenerate set given once. Stability away from Γ wasn't calculated.", "The static permittivity is for a cell that keeps its shape, so it leaves out any part from a piezoelectric strain.", "The remaining notes are on the crystal's structure and ground state.", "The gap in r²SCAN+rVV10 is typically 20 to 30% too narrow, by our tests."], "structure": {"cell": {"a": 5.054, "b": 5.268, "c": 4.739}, "sites": [["Ge", "4a", 0.0372, 0.22, 0], ["O", "4a", 0.1232, 0.0951, 0.369]], "relaxed_in": "r²SCAN+rVV10", "starting_structure": "a guess, made by putting other elements into another crystal's structure, and relaxing or resizing it with learned potentials"}, "values": {"static_permittivity": 10.2, "electronic_permittivity": 5.13, "ionic_permittivity": 5.1, "refractive_index": 2.26, "principal_refractive_indices": [2.254, 2.265, 2.274], "birefringence": 0.021, "reflectance_below_the_gap": 0.15, "electronic_polarisability_Å3_per_formula_unit": 4.36, "static_permittivity_tensor": [[10.9, 0, 0], [0, 8.07, 0], [0, 0, 11.7]], "electronic_permittivity_tensor": [[5.13, 0, 0], [0, 5.08, 0], [0, 0, 5.17]], "born_charges_e": [{"site": "Ge", "mean": 2.51, "tensor": [[2.46, 0.05, 0.24], [-0.16, 2.41, 0.03], [0.15, 0.27, 2.66]]}, {"site": "O", "mean": -2.51, "tensor": [[-2.46, -1.2, -0.2], [-0.57, -2.41, 0.7], [-0.62, 0.88, -2.66]]}], "infrared_active_frequencies_cm-1": [115, 134, 152, 199, 248, 254, 276, 305, 324, 418, 442, 453, 509, 542, 582], "permittivity_that_each_adds": [0.25, 0.0, 0.01, 0.53, 0.0, 0.05, 0.1, 0.35, 0.1, 0.96, 1.27, 0.6, 0.34, 0.53, 0.01], "other_optical_frequencies_cm-1": [120, 177, 202, 312, 508, 569], "highest_polar_longitudinal_frequency_cm-1": 657}, "measured": ["Measured on GeO (amorphous): refractive index 1.78."], "ground_state": {"method": "r²SCAN+rVV10", "program": "dft", "energy_above_hull_meV_per_atom": 170, "magnetic_order": "none"}, "notes_on_the_results": {"notes": ["Light that passes straight through the layers has indices of 2.265 and 2.274, which differ by 0.009.", "For a field straight across the layers the static permittivity is 8.07. Of the 5.10 that the ions add to the mean permittivity, 1.27 comes from the vibration at 442 cm⁻¹ (kinetic energy 89% O and 11% Ge), 0.96 from that at 418 cm⁻¹ (90% O and 10% Ge) and 0.60 from that at 453 cm⁻¹ (86% O and 14% Ge). The lowest vibration that adds 0.1 or more is at 115 cm⁻¹ (70% Ge and 30% O), and adds 0.25. The polar vibrations' mean frequency, weighted by what each adds and taken over inverse squares, is 297 cm⁻¹.", "The lowest optical vibration's kinetic energy is 70% Ge and 30% O, and the highest one's 96% O."]}, "run_times": {"this_property": ["r²SCAN+rVV10 finite-difference Γ-point phonons with their ground state (8 atoms, 108 k-points): 27 s on 16 vCPUs (AMD EPYC).", "r²SCAN DFPT permittivity and Born charges with their ground state (8 atoms, 108 k-points, further k-points of its own for the field's response): 10 s on 16 vCPUs (AMD EPYC).", "Together these used 9.9 vCPU-minutes."]}}